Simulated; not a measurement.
{"material": "Fm-3m ZrC(100) on F-43m CdSe(110)", "family": "metals on semiconductors and insulators", "design": {"substrate": "CdSe F-43m", "film": "ZrC", "fit": 1}, "method": "One abrupt interface between two stoichiometric slabs in vacuum, at 0 K, with the film strained to the substrate. Indices are on the axes of each space group's standard setting. Each crystal was relaxed beforehand in r²SCAN+rVV10 in VASP. The learned potential PET-MAD ranked its faces and endings, and with D3 chose the arrangement, and but for magnetic metals and some other magnets set the film's thinning and inner displacements and each slab's far face, which DFT holds as they are. r²SCAN+rVV10 in our DFT code (PAW, 480 eV, dipole correction) relaxed up to 6 Å on each side of the interface, and the same atoms of each slab alone, for up to three pairs of endings. The values are those of the pair with the highest work of separation less the cost of its two cuts, which is the potential's less what the bare slabs gain in DFT. Band edges are those of the unstrained bulk crystals in HSE06, plus any spin–orbit shift from r²SCAN in VASP, lined up by the atoms' potentials in each slab's middle, and followed to the interface along any field there.", "check_against_measurements": {"summary": "The barriers were compared with published measurements on 249 pairs, whatever face was measured and with a pair's two barriers related by its measured gap, and were 0.45 eV off for electrons and 0.53 for holes (root mean square), with the largest misses on wide gaps. Their differences between two substrates under one metal beat predicting none, though for electrons only narrowly without the gaps of over 5 eV, but those between two metals on one substrate didn't: they were 0.44 eV off against 0.38, though 70% of those measured at 0.2 eV or more had the right sign. The works were compared with those of 62 pairs, mostly from liquid drops on ceramics or glass and then raised by 28% (the median by which the solid metals' calculated surface energies exceed their liquids' measured surface tensions), and were 0.76 J/m² too high on average, most of all on nitrides, SiC and diamond, and their differences were worse than predicting none (1.04 against 0.54 J/m²). The dipole is unchecked. Where two metals' barriers were calculated to differ by 0.65 eV or more, the measured difference was typically a third of that, so a ranking of metals is the calculation's, and may not hold in real contacts. The 25 electron barriers that were calculated at 0.6 eV or less, with 1.5 eV or more for holes, were 0.5 eV too low on average. About a fifth of the library was added after this comparison: most of its magnets, ordered alloys and semimetals, every crystal of over 24 atoms, and those with Pr, Nd or a noble gas. Eleven electron barriers with those metals, seven of them Cr's, were then 0.77 eV off, or 0.43 without Cr on BN, which was 2.2 eV too low. Three more were stopped unfinished.", "properties": {"electron barrier": {"bar": "missed, with an error in a change of substrate of 0.63 eV, against a bar of 0.40 and 1.31 for predicting no change", "least_change_taken_as_resolved": "0.65 eV"}, "hole barrier": {"bar": "missed, with an error in a change of substrate of 0.80 eV, against a bar of 0.40 and 1.71 for predicting no change", "least_change_taken_as_resolved": "0.8 eV"}}, "failed": {"a barrier's change between two metals on one substrate": "an error of 0.44 eV, against a bar of 0.40 and 0.38 for predicting no change", "work of separation": "an error in a change of 1.04 J/m², against a bar of 0.45 and 0.54 for predicting no change"}}, "warnings": ["Nothing tests how far the two crystals would react in time, or whether this interface could be grown. Other faces, endings or oxygen contents can give very different values."], "caution": "Some of these results are doubtful; see the notes after them.", "substrate": {"formula": "CdSe", "space_group": "F-43m", "lattice_lengths_A": [6.111, 6.111, 6.111], "face": "(110)", "cells_in_the_ending": 1, "outer_planes_before_relaxing": "CdSe, CdSe at 2.2 Å", "on_the_relaxed_bare_face": "each element's outermost atom lies at a depth of 0.0 Å for Se and 0.7 Å for Cd", "hse06_gap_eV": 1.39, "r2scan_rvv10_gap_without_spin_orbit_coupling_eV": 1.01, "spin_orbit_coupling_included": true, "bare_ionisation_energy_eV": 6.18, "bare_electron_affinity_eV": 4.79}, "film": {"formula": "ZrC", "space_group": "Fm-3m", "lattice_lengths_A": [4.705, 4.705, 4.705], "face": "(100)", "cells_in_the_ending": 1, "outer_planes_before_relaxing": "ZrC, ZrC at 2.4 Å", "on_the_relaxed_bare_face": "each element's outermost atom lies at a depth of 0.0 Å for C and 0.1 Å for Zr", "note": "The lattice lengths are the unstrained crystal's, and the bare levels the strained film's.", "bare_work_function_eV": 4.1}, "fit": "12 cells of ZrC(100) on 5 of CdSe(110), with [02-1] along [1-11], in 132.0 Å² and 230 atoms; the film is strained by +2.7% and −3.2% in the plane and +0.3% along its normal", "values": {"electron_barrier_eV": 0.27, "hole_barrier_eV": 1.12, "work_of_separation_J_per_m2": 0.59, "shortest_distance_across_A": 2.32, "interface_dipole_eV": -0.96}, "standard_errors": {"electron_barrier_eV": 0.2, "hole_barrier_eV": 0.2, "interface_dipole_eV": 0.2}, "definitions": {"electron_barrier_eV": "The substrate's conduction edge less the Fermi level.", "hole_barrier_eV": "The Fermi level less the substrate's valence edge.", "work_of_separation_J_per_m2": "The energy to part the interface into two relaxed slabs, with the film still strained.", "shortest_distance_across_A": "The shortest distance between an atom of the substrate and one of the film.", "interface_dipole_eV": "How far joining raises the film's levels against the substrate's, from where a common vacuum level puts them.", "standard_errors": "Rough allowances for tied endings, a field in a slab, charge in r²SCAN's bands or a semimetal's gap on the k-mesh. They aren't statistical, and leave out the method's own error."}, "search": ["the learned potential PET-MAD, with D3's dispersion, relaxed 32 placings, and has a work of separation of 0.72 J/m² for this one", "CdSe ends, before relaxing and in one cell of its face, in CdSe, CdSe at 2.2 Å", "ZrC ends, before relaxing and in one cell of its face, in ZrC, ZrC at 2.4 Å"], "other_endings": [], "bonding": "shortest distance across 2.32 Å (C–Cd, the film's atom first); contacts within 1.17 times their covalent radii and 0.7 Å of both atoms' shortest: C–Cd 3.0 per nm² at 2.32–2.44 Å, Zr–Se 6.1 per nm² at 2.80–3.27 Å, Zr–Cd 1.5 per nm² at 3.33–3.48 Å", "structure": {"cell_A": [[-8.642, 6.111, 0.0], [-4.321, -12.222, 0.0], [0.0, 0.0, 48.0]], "symbols": "Cd Se Cd Se Cd Se Cd Se Cd Se Cd Se Cd Se Cd Se Cd Se Cd Se Cd Se Cd Se Cd Se Cd Se Cd Se Cd Se Cd Se Cd Se Cd Se Cd Se Cd Se Cd Se Cd Se Cd Se Cd Se Cd Se Cd Se Cd Se Cd Se Cd Se Cd Se Cd Se Cd Se Cd Se Cd Se Cd Se Cd Se Cd Se Cd Se Cd Se Cd Se Cd Se Cd Se Cd Se Cd Se Cd Se Cd Se Cd Se Cd Se Cd Se Cd Se Cd Se Cd Se Cd Se Cd Se Zr C Zr C Zr C Zr C Zr C Zr C Zr C Zr C Zr C Zr C Zr C Zr C Zr C Zr C Zr C Zr C Zr C Zr C Zr C Zr C Zr C Zr C Zr C Zr C Zr C Zr C Zr C Zr C Zr C Zr C Zr C Zr C Zr C Zr C Zr C Zr C Zr C Zr C Zr C Zr C Zr C Zr C Zr C Zr C Zr C Zr C Zr C Zr C Zr C Zr C Zr C Zr C Zr C Zr C Zr C Zr C Zr C Zr C Zr C Zr C", "substrate_atoms": 110, "positions_from_the_learned_potential_A": [[-8.64, -5.63, 7.91], [-6.48, -4.42, 7.18], [-6.48, -3.04, 9.41], [-8.64, -1.51, 9.58], [-8.64, -6.07, 11.73], [-6.48, -4.54, 11.64], [-6.48, -3.06, 13.84], [-8.64, -1.53, 13.84], [-8.64, -6.11, 16.0], [-6.48, -4.58, 16.0], [-6.48, -3.06, 18.16], [-8.64, -1.53, 18.16], [-8.64, -6.11, 20.32], [-6.48, -4.58, 20.32], [-6.48, -3.06, 22.48], [-8.64, -1.53, 22.48], [-8.75, -6.16, 24.69], [-6.56, -4.68, 24.55], [-6.71, -3.06, 26.55], [-8.72, -1.38, 26.74], [-9.36, -6.57, 29.06], [-6.96, -4.33, 28.86], [-8.64, 0.48, 7.91], [-6.48, 1.69, 7.18], [-6.48, 3.07, 9.41], [-8.64, 4.6, 9.58], [-8.64, 0.04, 11.73], [-6.48, 1.57, 11.64], [-6.48, 3.06, 13.84], [-8.64, 4.58, 13.84], [-8.64, -0.0, 16.0], [-6.48, 1.53, 16.0], [-6.48, 3.06, 18.16], [-8.64, 4.58, 18.16], [-8.64, -0.0, 20.32], [-6.48, 1.53, 20.32], [-6.48, 3.06, 22.48], [-8.64, 4.58, 22.48], [-8.6, 0.09, 24.54], [-6.41, 1.51, 24.61], [-6.4, 2.93, 26.81], [-8.48, 4.57, 26.97], [-8.07, -0.48, 29.08], [-5.98, 1.05, 28.63], [-4.32, -5.63, 7.91], [-2.15, -4.42, 7.18], [-2.16, -3.04, 9.41], [-4.32, -1.51, 9.58], [-4.32, -6.07, 11.73], [-2.16, -4.54, 11.64], [-2.16, -3.06, 13.84], [-4.32, -1.53, 13.84], [-4.32, -6.11, 16.0], [-2.16, -4.58, 16.0], [-2.16, -3.06, 18.16], [-4.32, -1.53, 18.16], [-4.32, -6.11, 20.32], [-2.16, -4.58, 20.32], [-2.16, -3.06, 22.48], [-4.32, -1.53, 22.48], [-4.35, -6.13, 24.64], [-2.17, -4.63, 24.57], [-1.94, -3.1, 26.69], [-4.3, -1.88, 26.61], [-4.57, -5.27, 28.54], [-2.07, -4.53, 28.86], [-4.32, 0.48, 7.91], [-6.48, -10.53, 7.18], [-6.48, -9.15, 9.41], [-8.64, -7.62, 9.58], [-4.32, 0.04, 11.73], [-6.48, -10.65, 11.64], [-6.48, -9.17, 13.84], [-8.64, -7.64, 13.84], [-4.32, -0.0, 16.0], [-2.16, 1.53, 16.0], [-6.48, -9.17, 18.16], [-8.64, -7.64, 18.16], [-4.32, 0.0, 20.32], [-2.16, 1.53, 20.32], [-6.48, -9.17, 22.48], [-8.64, -7.64, 22.48], [-4.27, -0.04, 24.69], [-2.11, 1.49, 24.64], [-6.43, -9.24, 26.81], [-8.61, -7.7, 26.86], [-4.22, -1.0, 29.02], [-2.27, 1.35, 28.85], [-4.32, -11.74, 7.91], [-10.8, -4.42, 7.18], [-10.8, -3.04, 9.41], [-4.32, -7.62, 9.58], [-4.32, -12.18, 11.73], [-10.8, -4.54, 11.64], [-10.8, -3.06, 13.84], [-4.32, -7.64, 13.84], [0.0, 0.0, 16.0], [-10.8, -4.58, 16.0], [-10.8, -3.06, 18.16], [-4.32, -7.64, 18.16], [-8.64, 6.11, 20.32], [-10.8, -4.58, 20.32], [-10.8, -3.06, 22.48], [-4.32, -7.64, 22.48], [-8.61, 6.03, 24.71], [-10.85, -4.55, 24.65], [-10.94, -2.76, 26.6], [-4.47, -7.45, 26.95], [-4.29, -11.99, 29.0], [-10.79, -4.42, 28.61], [-7.68, 4.48, 40.74], [-1.19, -2.65, 40.82], [-1.19, -2.65, 38.45], [-7.68, 4.48, 38.49], [-7.67, 4.48, 36.13], [-1.19, -2.65, 36.13], [-1.21, -2.64, 33.8], [-7.66, 4.5, 33.77], [-7.68, 4.45, 31.54], [-1.16, -2.6, 31.5], [-2.28, -0.61, 40.74], [-4.44, -1.63, 40.82], [-4.43, -1.63, 38.45], [-2.28, -0.61, 38.49], [-2.27, -0.61, 36.13], [-4.43, -1.63, 36.13], [-4.45, -1.62, 33.76], [-2.28, -0.61, 33.73], [-2.24, -0.59, 31.49], [-4.41, -1.61, 31.26], [-5.52, 0.4, 40.74], [-7.68, -0.61, 40.82], [-7.68, -0.61, 38.45], [-5.52, 0.4, 38.49], [-5.51, 0.41, 36.13], [-7.67, -0.61, 36.13], [-7.67, -0.62, 33.77], [-5.54, 0.39, 33.75], [-5.53, 0.48, 31.43], [-7.74, -0.63, 31.33], [-8.76, 1.42, 40.74], [-2.28, -5.71, 40.82], [-2.27, -5.7, 38.45], [-8.76, 1.42, 38.49], [-8.75, 1.42, 36.13], [-2.27, -5.71, 36.13], [-2.27, -5.7, 33.82], [-8.77, 1.42, 33.75], [-8.81, 1.46, 31.5], [-2.3, -5.75, 31.58], [-3.36, -3.67, 40.74], [-5.52, -4.69, 40.82], [-5.51, -4.69, 38.45], [-3.36, -3.67, 38.49], [-3.35, -3.67, 36.13], [-5.51, -4.69, 36.13], [-5.5, -4.67, 33.79], [-3.35, -3.65, 33.75], [-3.32, -3.7, 31.42], [-5.41, -4.71, 31.5], [-6.6, -2.65, 40.74], [-8.76, -3.67, 40.82], [-8.76, -3.67, 38.45], [-6.6, -2.65, 38.49], [-6.59, -2.65, 36.13], [-8.75, -3.67, 36.13], [-8.75, -3.67, 33.79], [-6.58, -2.64, 33.7], [-6.63, -2.69, 31.39], [-8.77, -3.66, 31.52], [-9.84, -1.63, 40.74], [-3.36, -8.76, 40.82], [-3.35, -8.76, 38.45], [-9.84, -1.63, 38.49], [-9.83, -1.63, 36.13], [-3.35, -8.76, 36.13], [-3.36, -8.79, 33.81], [-9.83, -1.64, 33.77], [-9.89, -1.64, 31.54], [-3.38, -8.76, 31.49], [-4.44, -6.72, 40.74], [-6.6, -7.74, 40.82], [-6.59, -7.74, 38.45], [-4.44, -6.72, 38.49], [-4.43, -6.72, 36.13], [-6.59, -7.74, 36.13], [-6.6, -7.75, 33.8], [-4.44, -6.74, 33.8], [-4.41, -6.74, 31.58], [-6.59, -7.74, 31.46], [-7.68, -5.71, 40.74], [-9.84, -6.72, 40.82], [-9.84, -6.72, 38.45], [-7.68, -5.71, 38.49], [-7.67, -5.71, 36.13], [-9.83, -6.72, 36.13], [-9.83, -6.71, 33.78], [-7.67, -5.71, 33.75], [-7.6, -5.7, 31.48], [-9.78, -6.72, 31.33], [-10.92, -4.69, 40.74], [-4.44, -11.82, 40.82], [-4.43, -11.81, 38.45], [-10.92, -4.69, 38.49], [-10.91, -4.69, 36.13], [-4.43, -11.82, 36.13], [-4.42, -11.8, 33.77], [-10.91, -4.7, 33.75], [-10.9, -4.65, 31.39], [-4.41, -11.84, 31.41], [-5.52, -9.78, 40.74], [-3.36, 1.42, 40.82], [-3.35, 1.43, 38.45], [-5.52, -9.78, 38.49], [-5.51, -9.78, 36.13], [-3.35, 1.42, 36.13], [-3.35, 1.42, 33.8], [-5.52, -9.79, 33.74], [-5.56, -9.75, 31.41], [-3.46, 1.43, 31.56], [-8.76, -8.76, 40.74], [-6.6, 2.44, 40.82], [-6.59, 2.44, 38.45], [-8.76, -8.76, 38.49], [-8.75, -8.76, 36.13], [-6.59, 2.44, 36.13], [-6.6, 2.44, 33.81], [-8.76, -8.74, 33.76], [-8.75, -8.78, 31.52], [-6.63, 2.48, 31.54]], "relaxed_positions_A": [[-8.64, -5.63, 7.91], [-6.48, -4.42, 7.18], [-6.48, -3.04, 9.41], [-8.64, -1.51, 9.58], [-8.64, -6.07, 11.73], [-6.48, -4.54, 11.64], [-6.48, -3.06, 13.84], [-8.64, -1.53, 13.84], [-8.64, -6.11, 16.0], [-6.48, -4.58, 16.0], [-6.48, -3.06, 18.16], [-8.64, -1.53, 18.16], [-8.64, -6.11, 20.32], [-6.48, -4.58, 20.32], [-6.48, -3.06, 22.48], [-8.64, -1.53, 22.48], [-8.75, -6.16, 24.69], [-6.55, -4.7, 24.52], [-6.73, -3.08, 26.53], [-8.72, -1.4, 26.73], [-9.28, -6.46, 29.02], [-7.0, -4.32, 28.85], [-8.64, 0.48, 7.91], [-6.48, 1.69, 7.18], [-6.48, 3.07, 9.41], [-8.64, 4.6, 9.58], [-8.64, 0.04, 11.73], [-6.48, 1.57, 11.64], [-6.48, 3.06, 13.84], [-8.64, 4.58, 13.84], [-8.64, 0.0, 16.0], [-6.48, 1.53, 16.0], [-6.48, 3.06, 18.16], [-8.64, 4.58, 18.16], [-8.64, 0.0, 20.32], [-6.48, 1.53, 20.32], [-6.48, 3.06, 22.48], [-8.64, 4.58, 22.48], [-8.6, 0.1, 24.55], [-6.41, 1.51, 24.6], [-6.4, 2.91, 26.82], [-8.48, 4.55, 26.95], [-8.1, -0.44, 29.06], [-5.98, 1.05, 28.64], [-4.32, -5.63, 7.91], [-2.15, -4.42, 7.18], [-2.16, -3.04, 9.41], [-4.32, -1.51, 9.58], [-4.32, -6.07, 11.73], [-2.16, -4.54, 11.64], [-2.16, -3.06, 13.84], [-4.32, -1.53, 13.84], [-4.32, -6.11, 16.0], [-2.16, -4.58, 16.0], [-2.16, -3.06, 18.16], [-4.32, -1.53, 18.16], [-4.32, -6.11, 20.32], [-2.16, -4.58, 20.32], [-2.16, -3.06, 22.48], [-4.32, -1.53, 22.48], [-4.34, -6.15, 24.67], [-2.17, -4.63, 24.57], [-1.93, -3.14, 26.74], [-4.3, -1.91, 26.6], [-4.61, -5.27, 28.62], [-2.08, -4.59, 28.88], [-4.32, 0.48, 7.91], [-6.48, -10.53, 7.18], [-6.48, -9.15, 9.41], [-8.64, -7.62, 9.58], [-4.32, 0.04, 11.73], [-6.48, -10.65, 11.64], [-6.48, -9.17, 13.84], [-8.64, -7.64, 13.84], [-4.32, 0.0, 16.0], [-2.16, 1.53, 16.0], [-6.48, -9.17, 18.16], [-8.64, -7.64, 18.16], [-4.32, 0.0, 20.32], [-2.16, 1.53, 20.32], [-6.48, -9.17, 22.48], [-8.64, -7.64, 22.48], [-4.27, -0.05, 24.7], [-2.12, 1.49, 24.64], [-6.42, -9.25, 26.82], [-8.61, -7.71, 26.85], [-4.21, -0.97, 29.0], [-2.29, 1.35, 28.87], [-4.32, -11.74, 7.91], [-10.8, -4.42, 7.18], [-10.8, -3.04, 9.41], [-4.32, -7.62, 9.58], [-4.32, -12.18, 11.73], [-10.8, -4.54, 11.64], [-10.8, -3.06, 13.84], [-4.32, -7.64, 13.84], [0.0, 0.0, 16.0], [-10.8, -4.58, 16.0], [-10.8, -3.06, 18.16], [-4.32, -7.64, 18.16], [-8.64, 6.11, 20.32], [-10.8, -4.58, 20.32], [-10.8, -3.06, 22.48], [-4.32, -7.64, 22.48], [-8.61, 6.03, 24.72], [-10.85, -4.55, 24.64], [-10.95, -2.78, 26.6], [-4.47, -7.45, 26.97], [-4.31, -12.01, 28.99], [-10.83, -4.42, 28.62], [-7.68, 4.48, 40.77], [-1.19, -2.65, 40.84], [-1.19, -2.64, 38.47], [-7.68, 4.48, 38.51], [-7.67, 4.48, 36.15], [-1.19, -2.65, 36.15], [-1.22, -2.64, 33.81], [-7.66, 4.51, 33.78], [-7.67, 4.46, 31.55], [-1.16, -2.6, 31.51], [-2.27, -0.61, 40.77], [-4.43, -1.63, 40.84], [-4.43, -1.63, 38.47], [-2.27, -0.61, 38.51], [-2.27, -0.61, 36.15], [-4.43, -1.63, 36.15], [-4.45, -1.62, 33.79], [-2.28, -0.61, 33.76], [-2.24, -0.59, 31.5], [-4.42, -1.62, 31.26], [-5.52, 0.41, 40.77], [-7.67, -0.61, 40.84], [-7.67, -0.61, 38.47], [-5.52, 0.41, 38.51], [-5.51, 0.41, 36.15], [-7.67, -0.61, 36.15], [-7.66, -0.61, 33.79], [-5.54, 0.39, 33.77], [-5.53, 0.47, 31.45], [-7.75, -0.64, 31.35], [-8.76, 1.43, 40.77], [-2.27, -5.7, 40.84], [-2.27, -5.7, 38.47], [-8.76, 1.43, 38.51], [-8.75, 1.43, 36.15], [-2.27, -5.7, 36.15], [-2.26, -5.69, 33.83], [-8.76, 1.42, 33.77], [-8.79, 1.47, 31.51], [-2.31, -5.77, 31.59], [-3.35, -3.66, 40.77], [-5.51, -4.68, 40.84], [-5.51, -4.68, 38.47], [-3.36, -3.66, 38.51], [-3.35, -3.66, 36.15], [-5.51, -4.68, 36.15], [-5.5, -4.67, 33.8], [-3.35, -3.64, 33.77], [-3.32, -3.69, 31.44], [-5.41, -4.72, 31.51], [-6.6, -2.65, 40.77], [-8.75, -3.66, 40.84], [-8.75, -3.66, 38.47], [-6.6, -2.65, 38.51], [-6.59, -2.65, 36.15], [-8.75, -3.66, 36.15], [-8.75, -3.67, 33.79], [-6.57, -2.63, 33.72], [-6.62, -2.69, 31.4], [-8.76, -3.66, 31.54], [-9.84, -1.63, 40.77], [-3.35, -8.76, 40.84], [-3.35, -8.75, 38.47], [-9.84, -1.63, 38.51], [-9.83, -1.63, 36.15], [-3.35, -8.76, 36.15], [-3.36, -8.78, 33.81], [-9.83, -1.63, 33.79], [-9.88, -1.64, 31.55], [-3.39, -8.77, 31.51], [-4.44, -6.72, 40.77], [-6.59, -7.74, 40.84], [-6.59, -7.74, 38.47], [-4.44, -6.72, 38.51], [-4.43, -6.72, 36.15], [-6.59, -7.74, 36.15], [-6.59, -7.74, 33.81], [-4.44, -6.73, 33.82], [-4.4, -6.74, 31.6], [-6.59, -7.75, 31.48], [-7.68, -5.7, 40.77], [-9.83, -6.72, 40.84], [-9.83, -6.72, 38.47], [-7.68, -5.7, 38.51], [-7.67, -5.7, 36.15], [-9.83, -6.72, 36.15], [-9.82, -6.71, 33.81], [-7.67, -5.7, 33.77], [-7.6, -5.7, 31.5], [-9.78, -6.72, 31.33], [-10.92, -4.68, 40.77], [-4.43, -11.81, 40.84], [-4.43, -11.81, 38.47], [-10.92, -4.68, 38.51], [-10.91, -4.68, 36.15], [-4.43, -11.81, 36.15], [-4.41, -11.8, 33.79], [-10.91, -4.7, 33.78], [-10.89, -4.65, 31.41], [-4.42, -11.84, 31.43], [-5.52, -9.78, 40.77], [-3.35, 1.43, 40.84], [-3.35, 1.43, 38.47], [-5.52, -9.78, 38.51], [-5.51, -9.77, 36.15], [-3.35, 1.43, 36.15], [-3.34, 1.43, 33.8], [-5.52, -9.79, 33.77], [-5.54, -9.75, 31.41], [-3.47, 1.43, 31.58], [-8.76, -8.76, 40.77], [-6.59, 2.45, 40.84], [-6.59, 2.45, 38.47], [-8.76, -8.76, 38.51], [-8.75, -8.76, 36.15], [-6.59, 2.45, 36.15], [-6.6, 2.44, 33.81], [-8.76, -8.74, 33.78], [-8.75, -8.76, 31.52], [-6.64, 2.49, 31.55]], "largest_force_eV_per_A": 0.02}, "notes_on_the_results": {"known_limit": "Against measurements of liquid metals on crystals with a gap, this method's works of separation did worse than predicting no change. They are those of ideal, clean faces, and can be many times the measured ones, above all on diamond, SiC and nitrides. Our DFT code often warns that a k-mesh, which is shifted off Γ, lacks the crystal's symmetry. For 107 bulk crystals with that warning, the HSE06 gaps were within 0.1 eV of VASP's. Its effect on the slabs is untested. ", "warnings": ["The Fermi level has reached r²SCAN's own conduction band, whose carriers hold it back, so the barriers are less sure. The edges are read just behind the relaxed atoms."]}, "run_times": ["structure search with the learned potential PET-MAD and D3 (230 atoms): 304 s on 16 vCPUs (AMD EPYC).", "r²SCAN+rVV10 potentials and edges of a bulk crystal in our DFT code (2 atoms): 6 s on 16 vCPUs (Intel Xeon).", "HSE06 band edges of a bulk crystal in our DFT code (2 atoms): 11 s on 16 vCPUs (Intel Xeon).", "r²SCAN+rVV10 relaxation of a slab in our DFT code, 3 runs (110 to 230 atoms): 36 to 1,165 s each on 16 vCPUs (AMD EPYC).", "r²SCAN+rVV10 single point of a slab in our DFT code (230 atoms): 731 s on 60 vCPUs (AMD EPYC).", "r²SCAN+rVV10 single point of a slab in our DFT code, 2 runs (110 to 120 atoms): 80 to 384 s each on 16 vCPUs (AMD EPYC)."]}